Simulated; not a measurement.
{"formula": "FrPH2", "space_group": "Pmmn", "property": "orbital make-up of the electronic states", "method": {"name": "r²SCAN+rVV10, with Löwdin's projections of the states", "program": "our DFT code", "known_error": "In our tests on 61 crystals, our DFT code and VASP agreed within 0.05 eV on a centre and 1 point on a share nine times in ten, but another choice of orbitals often changes a share by 10 to 60% of itself, and typically moves a centre by 0.1 eV, or by 0.3 for an early metal's d and 0.7 for a metal's p."}, "notes": ["Our DFT code projects the states on free atoms' orbitals, made orthogonal by Löwdin's method, and our own script averages over energy, so counts and shares are approximate.", "A shell's centre is the mean energy of the middle 80% of its filled states, over all its element's atoms, and its marks are the means around their 10% and 90% points. Its count includes its share of the bonds, so a formally empty shell has one too.", "Energies are from the valence-band top, and states are counted down to −12 eV, or −17 for P 3p. A shell may have gaps between its marks, so its centre is a mean and needn't be a level. Weight in a distant band can pull a mark far out, and the centre too.", "The shares of the highest filled and the lowest empty state are means over any states that are degenerate with them. Those within 0.3 eV can differ, since a flatter band nearby can outweigh that state.", "The values leave out spin–orbit coupling.", "The remaining notes are on the crystal's structure and ground state.", "Nearly all the compounds of Fr from which the hull is built are copies of like elements' compounds, so a missing competing phase is likelier than usual.", "The gap in r²SCAN+rVV10 is typically 20 to 30% too narrow, by our tests."], "caution": "Some of these results are doubtful; see the notes after them.", "structure": {"origin_choice": 2, "cell": {"a": 4.648, "b": 6.041, "c": 7.696}, "sites": [["Fr", "2a", 0.25, 0.25, 0.2324], ["P", "2a", 0.25, 0.25, 0.7501], ["H", "4f", 0.0267, 0.25, 0.6227]], "relaxed_in": "r²SCAN+rVV10", "starting_structure": "a guess, made by putting other elements into another crystal's structure, with its cell estimated from like compounds, by learned potentials and a fit to DFT's volumes"}, "values": {"filled_shells": {"P 3p": {"electrons_per_atom": 4.0, "centre_eV": -2.24, "lower_mark_eV": -5.5, "upper_mark_eV": -0.3}, "H 1s": {"electrons_per_atom": 1.0, "centre_eV": -6.81, "lower_mark_eV": -11.1, "upper_mark_eV": -3.4}}, "shares_within_0.3_eV_of_the_valence_band_top_percent": {"P 3p": 93, "the rest": 7}, "shares_within_0.3_eV_of_the_conduction_band_bottom_percent": {"P 3p": 25, "H 1s": 18, "the rest": 57}, "shares_of_the_highest_filled_state_percent": {"P 3p": 96, "the rest": 4}, "shares_of_the_lowest_empty_state_percent": {"H 1s": 2, "P 3p": 1, "the rest": 96}}, "ground_state": {"method": "r²SCAN+rVV10", "program": "our DFT code", "energy_above_hull_meV_per_atom": 0, "magnetic_order": "none"}, "notes_on_the_results": {"notes": ["The rest of the states lies in shells that aren't named, such as most elements' outer s, or in no orbital, as between the atoms. At the conduction-band bottom it is so large that the named shells are a poor description. Most metals' empty p shells aren't projected on, so their neighbours' counts and shares take in part of that weight."]}, "run_times": {"this_property": ["Our DFT code, r²SCAN+rVV10 single point with density of states (8 atoms, 96 k-points, 864-point k-mesh for the density of states): 9 s on 16 vCPUs (AMD EPYC)."]}}